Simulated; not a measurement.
{"formula": "RaNb5O8", "space_group": "P4/m", "property": "Bader charges", "method": {"name": "r²SCAN, with Bader's analysis of the density", "program": "our DFT code", "known_error": "In our tests on over 100 crystals, our DFT code's and VASP's mean charges of an element differed by 0.01 e in the median, and by about 0.3 e at most, in perchlorates, where our DFT code's match a calculation with all the electrons."}, "notes": ["Sites are numbered by element in the order of the structure's list, and are given only where an element's atoms differ by 0.05 e or more.", "A Bader charge is not an oxidation state: in a salt it's usually smaller, and in an alloy it also counts how the atoms share the space.", "Our own script averages the atoms' charges, and gives any maximum of the density on a bond between two like atoms of a non-metal or metalloid to those atoms.", "Electrons between the atoms, as in an electride, count as an atom's unless the density has a maximum there.", "The values leave out spin–orbit coupling.", "The remaining notes are on the crystal's structure and ground state.", "Nearly all the compounds of Ra from which the hull is built are copies of like elements' compounds, so a missing competing phase is likelier than usual."], "values": {"mean_charges_e": {"Ra": 1.67, "Nb": 1.74, "O": -1.3}, "charges_of_unlike_sites_e": {"Nb1": 1.31, "Nb2": 1.85}, "mean_basin_volumes_Å3": {"Ra": 24.6, "Nb": 11.9, "O": 12.4}}, "structure": {"cell": {"a": 6.664, "c": 4.127}, "sites": [["Ra", "1a", 0, 0, 0], ["Nb", "1c", 0.5, 0.5, 0], ["Nb", "4k", 0.2132, 0.402, 0.5], ["O", "4j", 0.2063, 0.3883, 0], ["O", "4k", 0.0999, 0.6944, 0.5]], "relaxed_in": "r²SCAN", "starting_structure": "a guess, made by putting other elements into another crystal's structure, with its cell estimated from like compounds, by learned potentials and a fit to DFT's volumes"}, "ground_state": {"method": "r²SCAN", "program": "our DFT code", "energy_above_hull_meV_per_atom": 0, "magnetic_order": "none"}, "run_times": {"this_property": ["Our DFT code, r²SCAN single point with Bader charges (14 atoms, 504 k-points): 15 s on 16 vCPUs (Intel Xeon)."]}}